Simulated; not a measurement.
{"formula": "Zr12Al3Sb", "space_group": "Pmmm", "property": "orbital make-up of the electronic states", "method": {"name": "r²SCAN, with Löwdin's projections of the states", "program": "our DFT code", "known_error": "In our tests on 61 crystals, our DFT code and VASP agreed within 0.05 eV on a centre and 1 point on a share nine times in ten, but another choice of orbitals often changes a share by 10 to 60% of itself, and typically moves a centre by 0.1 eV, or by 0.3 for an early metal's d and 0.7 for a metal's p."}, "notes": ["Our DFT code projects the states on free atoms' orbitals, made orthogonal by Löwdin's method, and our own script averages over energy, so counts and shares are approximate.", "A shell's centre is the mean energy of the middle 80% of its filled states, over all its element's atoms, and its marks are the means around their 10% and 90% points. Its count includes its share of the bonds, so a formally empty shell has one too.", "Energies are from the Fermi level, and states are counted down to −17 eV. A shell may have gaps between its marks, so its centre is a mean and needn't be a level. Weight in a distant band can pull a mark far out, and the centre too.", "Densities of states are of both spins, and are converged to about 5%, except beside narrow peaks and in dips. Those at the Fermi level are averaged over about 0.1 eV, so beside a steep edge they take in its tail.", "The rest of the states lies in shells that aren't named, such as most elements' outer s, or in no orbital, as between the atoms. Most metals' empty p shells aren't projected on, so their neighbours' counts and shares take in part of that weight.", "These states are calculated without spin–orbit coupling, which would split Sb 5p."], "caution": "The crystal's structure or ground state is in some doubt; see the notes after the results.", "structure": {"cell": {"a": 5.562, "b": 5.557, "c": 11.141}, "sites": [["Zr", "2m", 0, 0.2502, 0], ["Zr", "2n", 0, 0.2445, 0.5], ["Zr", "2s", 0.5, 0, 0.1238], ["Zr", "2s", 0.5, 0, 0.371], ["Zr", "4x", 0.2478, 0.5, 0.2472], ["Al", "1f", 0.5, 0.5, 0], ["Al", "2q", 0, 0, 0.2523], ["Sb", "1h", 0.5, 0.5, 0.5]], "relaxed_in": "r²SCAN", "starting_structure": "a guess, made by putting other elements into a known structure and scaling its cell"}, "values": {"filled_shells": {"Zr 4d": {"electrons_per_atom": 3.1, "centre_eV": -1.44, "lower_mark_eV": -3.6, "upper_mark_eV": -0.3}, "Al 3p": {"electrons_per_atom": 2.5, "centre_eV": -2.11, "lower_mark_eV": -3.6, "upper_mark_eV": -0.8}, "Sb 5s": {"electrons_per_atom": 1.5, "centre_eV": -10.44, "lower_mark_eV": -10.6, "upper_mark_eV": -8.6}, "Sb 5p": {"electrons_per_atom": 3.6, "centre_eV": -3.89, "lower_mark_eV": -4.6, "upper_mark_eV": -1.8}}, "states_at_the_fermi_level_per_eV_per_atom": 0.95, "mean_states_per_eV_per_atom_in_ranges_from_the_fermi_level": {"−1.5 to 0 eV": 1.09, "−0.3 to 0 eV": 1.01, "0 to 0.3 eV": 1.18, "0 to 1.5 eV": 0.88}, "shares_at_the_fermi_level_percent": {"Zr 4d": 83, "Al 3p": 5, "Sb 5p": 2, "the rest": 10}, "states_at_the_fermi_level_per_eV_per_atom_of_its_element": {"Zr 4d": 1.06, "Al 3p": 0.27, "Sb 5s": 0.04, "Sb 5p": 0.25}}, "ground_state": {"method": "r²SCAN", "program": "our DFT code", "energy_above_hull_meV_per_atom": 70, "magnetic_order": "ferromagnetic", "kind_of_order_is_decided_in_this_method": false}, "notes_on_the_results": {"notes": ["Within 1.5 eV of the Fermi level the density of states, per eV and atom and averaged over about 0.1 eV, is highest (1.45) at +0.50 eV. It stays above half of that from −2.63 to +0.83 eV, which reaches beyond those 1.5 eV. Within 1.5 eV of the Fermi level it is lowest (0.30) at +1.10 eV.", "The remaining notes are on the crystal's structure and ground state.", "The magnetic order is undecided, since the lowest states are too close to rank with confidence. DFT often gives a metal weak moments that the real one lacks, so this one's may not be real."]}, "run_times": {"this_property": ["Our DFT code, r²SCAN single point with density of states, 2 runs (16 atoms, 864-point k-mesh for the density of states, spin-polarised): 2.2 min (196 k-points) and 2.4 min (500 k-points) on 16 vCPUs (AMD EPYC)."]}}